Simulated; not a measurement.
{"material": "amorphous Sb₂₅Se₇₅", "family": "chalcogenide glasses", "design": {"Ge": 0, "As": 0, "Sb": 25, "Si": 0, "Ga": 0, "chalcogens": {"Se": 100}}, "nominal_atomic_percent": {"Sb": 25, "Se": 75.0}, "method": "One small cell of this glass. Two learned potentials were used, both NEPs fitted to r²SCAN-D3. The second is the first, fitted further with 1,739 structures of Sb with S, Se or Te. The second quenched this cell from the melt, at the density of its own larger glasses. The first's quench, which is also among the runs, only gave the glass's own record its density. r²SCAN-D3 in the DFT code relaxed the atoms without spin, with the volume held, and HSE06 was run on the result. A gap lies between a cell's highest filled and lowest empty levels at Γ. The gap without tail states leaves about four orbitals per hundred atoms out of each band. The formation energy is from the elements' crystals, with no correction. The quench is many orders of magnitude faster than any real melt's, and the glass has no hydrogen or pores, so a deposited film may be denser or lighter. This composition may crystallise or unmix when it is really melted. The potentials' structures are approximate, which can leave the gaps a little too narrow, and the second's haven't been compared with measurements. No glass with Sb and without Ge was compared with measurements.", "check_against_measurements": "None of these values has been checked against measurements.", "atoms_in_the_cell": {"Sb": 20, "Se": 60}, "shows_crystalline_order": false, "formation_energy_ev_per_atom": -0.075, "r2scan_gap_ev": null, "r2scan_gap_without_tail_states_ev": 1.344, "hse06_gap_ev": null, "hse06_gap_without_tail_states_ev": 1.784, "relaxation": {"converged": true, "largest_force_left_ev_per_angstrom": 0.033}, "structure_from_the_learned_potential": {"cubic_cell_side_angstrom": 13.539, "positions_angstrom": {"Sb": [[5.17, 10.371, 0.771], [3.677, 3.375, 2.768], [5.644, 0.56, 1.366], [1.869, 8.726, 1.832], [8.33, 0.763, 8.171], [11.294, 13.344, 9.547], [7.623, 4.222, 2.845], [5.714, 3.716, 10.888], [9.695, 11.398, 6.314], [2.261, 3.353, 9.509], [6.003, 6.664, 0.098], [0.65, 12.365, 0.765], [4.158, 1.848, 5.956], [0.467, 5.291, 4.046], [9.374, 5.386, 10.323], [12.595, 9.805, 3.984], [6.008, 11.378, 7.703], [6.976, 12.4, 11.655], [2.486, 12.807, 8.528], [12.497, 3.54, 7.185]], "Se": [[0.144, 12.715, 3.625], [10.266, 11.434, 3.303], [6.518, 4.151, 0.477], [9.942, 5.564, 12.893], [4.54, 6.84, 2.357], [8.984, 8.81, 11.872], [10.573, 5.329, 6.835], [13.125, 9.902, 1.152], [3.899, 12.256, 6.396], [3.142, 10.972, 2.334], [13.267, 2.128, 10.33], [11.03, 7.675, 3.584], [7.563, 3.245, 7.393], [11.877, 13.423, 13.529], [1.392, 4.176, 1.903], [10.852, 0.811, 7.144], [0.185, 12.082, 7.47], [4.657, 3.888, 8.512], [3.617, 4.322, 5.193], [9.304, 11.559, 8.973], [3.663, 8.431, 7.268], [0.346, 9.742, 7.697], [10.958, 11.602, 12.449], [0.92, 5.43, 7.534], [6.874, 6.044, 10.498], [12.364, 6.332, 2.242], [1.134, 11.698, 11.638], [7.973, 7.593, 1.621], [8.424, 9.118, 5.604], [7.424, 8.117, 7.478], [12.751, 3.089, 4.654], [12.703, 10.573, 11.143], [10.104, 7.893, 10.013], [6.285, 8.209, 3.169], [6.729, 1.838, 3.488], [1.883, 1.644, 7.42], [1.403, 7.739, 11.725], [7.564, 12.892, 5.795], [10.104, 3.284, 13.459], [6.864, 11.891, 2.003], [1.399, 8.531, 4.369], [5.502, 7.075, 6.64], [6.842, 9.455, 11.174], [3.453, 6.982, 10.868], [4.275, 9.664, 9.134], [13.518, 5.975, 11.144], [3.34, 1.421, 11.109], [9.176, 3.745, 5.775], [3.676, 4.967, 12.099], [2.095, 1.622, 13.108], [5.815, 13.413, 9.433], [2.964, 1.055, 3.748], [11.953, 9.039, 6.635], [11.469, 13.419, 3.587], [0.093, 2.735, 12.529], [12.926, 6.582, 8.942], [4.493, 12.107, 12.477], [9.484, 1.408, 10.515], [9.993, 3.255, 2.243], [7.292, 1.161, 13.012]]}}, "structure_relaxed_by_dft": {"cubic_cell_side_angstrom": 13.539, "positions_angstrom": {"Sb": [[5.22, 10.088, 0.929], [3.638, 3.394, 2.577], [5.922, 0.258, 1.528], [1.583, 8.675, 1.796], [8.337, 0.734, 8.076], [11.286, 13.248, 9.48], [7.418, 4.008, 2.87], [5.789, 3.689, 10.612], [9.672, 11.327, 6.316], [2.187, 3.272, 9.446], [6.548, 6.341, 0.042], [0.532, 12.377, 0.741], [4.041, 1.873, 5.805], [0.487, 5.284, 3.939], [9.675, 5.408, 10.67], [12.567, 9.796, 4.176], [5.826, 11.592, 7.613], [7.264, 12.388, 11.631], [2.435, 12.493, 8.42], [12.506, 3.443, 7.194]], "Se": [[13.325, 13.443, 3.195], [10.122, 11.451, 3.488], [6.787, 3.755, 0.398], [9.777, 6.078, 13.234], [4.319, 6.56, 1.695], [9.614, 8.929, 12.097], [10.548, 5.267, 7.309], [12.876, 10.079, 1.245], [3.776, 12.313, 6.163], [3.023, 10.849, 2.108], [13.13, 2.259, 10.326], [11.078, 7.719, 3.51], [7.41, 3.078, 7.252], [11.984, 0.054, 13.164], [1.321, 4.238, 1.74], [10.865, 0.628, 6.97], [0.125, 11.945, 7.287], [4.541, 4.09, 8.405], [3.725, 4.406, 4.947], [9.326, 11.415, 9.002], [3.854, 8.905, 6.928], [0.092, 9.668, 7.938], [10.809, 11.75, 12.406], [0.832, 5.376, 7.444], [7.185, 5.888, 10.253], [12.557, 6.539, 2.127], [0.908, 11.774, 11.434], [7.796, 7.236, 2.239], [8.402, 9.097, 5.55], [7.652, 8.253, 7.633], [12.567, 3.197, 4.669], [12.615, 10.467, 11.2], [10.123, 7.925, 10.026], [5.678, 7.743, 3.243], [6.974, 1.517, 3.566], [1.772, 1.72, 7.332], [1.605, 7.6, 11.81], [7.437, 12.754, 5.853], [10.265, 3.743, 0.173], [6.6, 11.51, 2.558], [1.342, 8.511, 4.364], [5.517, 7.323, 7.332], [7.397, 9.667, 12.035], [3.626, 7.002, 10.836], [3.28, 9.932, 9.011], [0.082, 5.96, 11.102], [3.41, 1.355, 10.929], [9.071, 4.036, 5.929], [4.078, 5.048, 12.148], [2.238, 1.493, 12.979], [5.832, 0.251, 9.094], [2.923, 1.049, 3.622], [11.669, 9.102, 6.734], [11.033, 0.039, 3.366], [0.281, 2.79, 12.472], [13.03, 6.651, 8.92], [4.842, 11.882, 12.494], [9.562, 1.52, 10.285], [10.052, 3.782, 2.461], [8.008, 0.446, 13.539]]}}, "notes_on_the_results": {"why_null": "Values of r2scan_gap_ev and hse06_gap_ev that aren't known to be sound are left out."}, "run_times": ["the first learned potential's quench at 0.5 K/ps in LAMMPS, 4 melts to a run, 4 runs (400 atoms): 5,513 to 5,939 s each on 4 vCPUs (AMD EPYC).", "the second learned potential's quench at 0.5 K/ps in LAMMPS, 16 melts to a run: 7,850 s on 16 vCPUs (AMD EPYC).", "the second learned potential's quench of small cells in LAMMPS, 6 cells to a run: 116 s on 8 vCPUs (AMD EPYC).", "r²SCAN-D3 relaxation of the atoms in the DFT code, 6 cells to a run: 620 s on 16 vCPUs (Intel Xeon).", "HSE06 single point, 6 cells to a run: 194 s on 16 vCPUs (Intel Xeon).", "r²SCAN-D3 single point, 6 cells to a run: 44 s on 16 vCPUs (Intel Xeon)."]}